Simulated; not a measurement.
{"material": "Cmcm NiB(010) on Ia-3 In₂O₃(110)", "family": "metals on semiconductors and insulators", "design": {"substrate": "In2O3", "film": "NiB", "fit": 1}, "method": "One abrupt interface between two stoichiometric slabs in vacuum, at 0 K, with the film strained to the substrate. Indices are on the axes of each space group's standard setting. Each crystal was relaxed beforehand in r²SCAN+rVV10 in VASP. The learned potential PET-MAD ranked its faces and endings, and with D3 chose the arrangement, and but for magnetic metals and some other magnets set the film's thinning and inner displacements and each slab's far face, which DFT holds as they are. r²SCAN+rVV10 in our DFT code (PAW, 480 eV, dipole correction) relaxed up to 6 Å on each side of the interface, and the same atoms of each slab alone, for up to three pairs of endings. The values are those of the pair with the highest work of separation less the cost of its two cuts, which is the potential's less what the bare slabs gain in DFT. Band edges are those of the unstrained bulk crystals in HSE06, plus any spin–orbit shift from r²SCAN in VASP, lined up by the atoms' potentials in each slab's middle, and followed to the interface along any field there.", "check_against_measurements": {"summary": "The barriers were compared with published measurements on 249 pairs, whatever face was measured and with a pair's two barriers related by its measured gap, and were 0.45 eV off for electrons and 0.53 for holes (root mean square), with the largest misses on wide gaps. Their differences between two substrates under one metal beat predicting none, though for electrons only narrowly without the gaps of over 5 eV, but those between two metals on one substrate didn't: they were 0.44 eV off against 0.38, though 70% of those measured at 0.2 eV or more had the right sign. The works were compared with those of 62 pairs, mostly from liquid drops on ceramics or glass and then raised by 28% (the median by which the solid metals' calculated surface energies exceed their liquids' measured surface tensions), and were 0.76 J/m² too high on average, most of all on nitrides, SiC and diamond, and their differences were worse than predicting none (1.04 against 0.54 J/m²). The dipole is unchecked. Where two metals' barriers were calculated to differ by 0.65 eV or more, the measured difference was typically a third of that, so a ranking of metals is the calculation's, and may not hold in real contacts. The 25 electron barriers that were calculated at 0.6 eV or less, with 1.5 eV or more for holes, were 0.5 eV too low on average. About a fifth of the library was added after this comparison: most of its magnets, ordered alloys and semimetals, every crystal of over 24 atoms, and those with Pr, Nd or a noble gas. Eleven electron barriers with those metals, seven of them Cr's, were then 0.77 eV off, or 0.43 without Cr on BN, which was 2.2 eV too low. Three more were stopped unfinished.", "properties": {"electron barrier": {"bar": "missed, with an error in a change of substrate of 0.63 eV, against a bar of 0.40 and 1.31 for predicting no change", "least_change_taken_as_resolved": "0.65 eV"}, "hole barrier": {"bar": "missed, with an error in a change of substrate of 0.80 eV, against a bar of 0.40 and 1.71 for predicting no change", "least_change_taken_as_resolved": "0.8 eV"}}, "failed": {"a barrier's change between two metals on one substrate": "an error of 0.44 eV, against a bar of 0.40 and 0.38 for predicting no change", "work of separation": "an error in a change of 1.04 J/m², against a bar of 0.45 and 0.54 for predicting no change"}}, "known_limit": "Against measurements of liquid metals on crystals with a gap, this method's works of separation did worse than predicting no change. They are those of ideal, clean faces, and can be many times the measured ones, above all on diamond, SiC and nitrides.", "warnings": ["Only those faces of In₂O₃ that have small cells were tried, so it may have one of lower energy.", "Nothing tests how far the two crystals would react in time, or whether this interface could be grown. Other faces, endings or oxygen contents can give very different values."], "caution": "Some of these results are doubtful; see the notes after them.", "substrate": {"formula": "In2O3", "space_group": "Ia-3", "lattice_lengths_A": [10.15, 10.15, 10.15], "face": "(110)", "cells_in_the_ending": 1, "outer_planes_before_relaxing": "In₃O₃, InO₃ at 0.4 Å, InO₃ at 1.8 Å, In₃O₂ at 2.1 Å", "on_the_relaxed_bare_face": "each element's outermost atom lies at a depth of 0.0 Å for O and 0.2 Å for In", "hse06_gap_eV": 2.6, "r2scan_rvv10_gap_without_spin_orbit_coupling_eV": 1.61, "spin_orbit_coupling_included": true, "bare_ionisation_energy_eV": 7.11, "bare_electron_affinity_eV": 4.51}, "film": {"formula": "NiB", "space_group": "Cmcm", "lattice_lengths_A": [2.908, 7.304, 2.959], "face": "(010)", "cells_in_the_ending": 1, "outer_planes_before_relaxing": "Ni, B at 0.6 Å, B at 1.6 Å, Ni at 2.1 Å", "on_the_relaxed_bare_face": "each element's outermost atom lies at a depth of 0.0 Å for Ni and 0.5 Å for B", "note": "The lattice lengths are the unstrained crystal's, and the bare levels the strained film's.", "bare_work_function_eV": 5.22}, "fit": "9 cells of NiB(010) on 1 of In₂O₃(110), with [301] along [1-1-1], in 72.9 Å² and 228 atoms; the film is strained by −1.0% and −5.0% in the plane and +3.2% along its normal", "values": {"electron_barrier_eV": 0.17, "hole_barrier_eV": 2.44, "work_of_separation_J_per_m2": 1.35, "shortest_distance_across_A": 2.03, "interface_dipole_eV": 0.55}, "standard_errors": {"electron_barrier_eV": 0.2, "hole_barrier_eV": 0.2, "interface_dipole_eV": 0.2}, "definitions": {"electron_barrier_eV": "The substrate's conduction edge less the Fermi level.", "hole_barrier_eV": "The Fermi level less the substrate's valence edge.", "work_of_separation_J_per_m2": "The energy to part the interface into two relaxed slabs, with the film still strained.", "shortest_distance_across_A": "The shortest distance between an atom of the substrate and one of the film.", "interface_dipole_eV": "How far joining raises the film's levels against the substrate's, from where a common vacuum level puts them.", "standard_errors": "Rough allowances for tied endings, a field in a slab, charge in r²SCAN's bands or a semimetal's gap on the k-mesh. They aren't statistical, and leave out the method's own error."}, "search": ["the learned potential PET-MAD, with D3's dispersion, relaxed 32 placings of 2 pairs of endings, and has a work of separation of 1.42 J/m² for this one", "In₂O₃ ends, before relaxing and in one cell of its face, in In₃O₃, InO₃ at 0.4 Å, InO₃ at 1.8 Å, In₃O₂ at 2.1 Å", "NiB ends, before relaxing and in one cell of its face, in Ni, B at 0.6 Å, B at 1.6 Å, Ni at 2.1 Å"], "other_endings": ["in the same DFT with In₂O₃ ending in InO₃, In₃O₂ at 0.4 Å, O at 0.6 Å, In₃O₃ at 2.0 Å, which ranks 0.05 J/m² behind: electron barrier 0.29 eV, hole barrier 2.31 eV, dipole +0.39 eV and work of separation 1.30 J/m², with a bare ionisation energy of 7.15 eV for In₂O₃ and Ni–O nearest across (its joined cell's furthest atom, of Ni, moved 0.29 Å; less sure, for charge in r²SCAN's own bands)"], "bonding": "shortest distance across 2.03 Å (Ni–O, the film's atom first); contacts within 1.17 times their covalent radii and 0.7 Å of both atoms' shortest: Ni–O 5.5 per nm² at 2.03–2.19 Å, Ni–In 6.9 per nm² at 2.46–2.98 Å", "structure": {"cell_A": [[8.79, 0.0, 0.0], [-2.93, 8.288, 0.0], [0.0, 0.0, 44.8]], "symbols": "O O In O In In O In O O In O O O In In O O O In O O In O In In O In O O In O O O In In O O O In O O In O In In O In O O In O O O In In O O O In O O In O In In O In O O In O O O In In O O O In O O In O In In O In O O In O O O In In O O O In O O In O In In O In O O In O O O In In O O O In Ni B B Ni Ni B B Ni Ni B B Ni Ni B B Ni Ni B B Ni Ni B B Ni Ni B B Ni Ni B B Ni Ni B B Ni Ni B B Ni Ni B B Ni Ni B B Ni Ni B B Ni Ni B B Ni Ni B B Ni Ni B B Ni Ni B B Ni Ni B B Ni Ni B B Ni Ni B B Ni Ni B B Ni Ni B B Ni Ni B B Ni Ni B B Ni Ni B B Ni Ni B B Ni Ni B B Ni", "substrate_atoms": 120, "positions_from_the_learned_potential_A": [[5.24, 4.04, 6.52], [7.97, 2.08, 6.57], [1.26, 2.32, 6.81], [2.67, 6.65, 6.75], [1.46, 8.29, 6.93], [-1.46, 4.17, 6.94], [3.27, 1.74, 6.75], [4.65, 6.02, 7.11], [-2.01, 6.25, 7.05], [0.71, 4.32, 7.03], [4.57, 2.97, 8.26], [0.42, 7.23, 8.44], [0.98, 1.2, 8.54], [5.42, 0.96, 8.5], [7.53, 1.32, 8.59], [1.67, 5.47, 8.52], [4.9, 7.5, 8.74], [6.7, 3.36, 8.82], [3.73, 4.88, 8.75], [-1.68, 7.34, 8.84], [0.86, 4.14, 10.04], [3.62, 2.29, 10.1], [4.19, 0.14, 10.17], [6.53, 5.86, 10.34], [1.47, 2.06, 10.44], [4.38, 6.21, 10.4], [2.23, 6.55, 10.44], [-1.25, 4.0, 10.65], [8.11, 1.84, 10.67], [-0.83, 8.26, 10.72], [1.66, 5.04, 11.94], [5.01, 7.53, 12.02], [5.01, 0.75, 12.02], [3.89, 4.94, 12.08], [4.2, 2.83, 12.18], [-1.66, 6.97, 12.18], [6.29, 3.24, 12.28], [1.97, 2.9, 12.34], [-0.43, 5.16, 12.35], [7.13, 1.17, 12.42], [-0.69, 8.17, 13.65], [1.97, 6.18, 13.72], [4.2, 6.35, 13.74], [-0.43, 2.22, 13.91], [-1.47, 4.14, 13.98], [4.4, 0.0, 13.98], [6.29, 6.06, 14.04], [1.66, 1.93, 14.22], [3.89, 2.11, 14.24], [6.55, 0.11, 14.3], [-1.27, 7.11, 15.53], [6.29, 3.13, 15.61], [3.89, 5.39, 15.61], [-0.43, 5.05, 15.67], [1.66, 5.46, 15.77], [7.52, 1.31, 15.77], [1.97, 3.35, 15.87], [0.85, 7.53, 15.93], [0.85, 0.76, 15.94], [4.2, 3.25, 16.01], [3.78, 8.29, 17.24], [-2.24, 6.44, 17.31], [7.13, 4.28, 17.33], [3.62, 1.74, 17.5], [4.4, 6.22, 17.57], [1.47, 2.07, 17.57], [-0.69, 2.41, 17.63], [1.66, 8.15, 17.81], [2.24, 5.99, 17.83], [5.01, 4.15, 17.89], [7.52, 0.9, 19.12], [2.08, 3.39, 19.2], [-0.85, 4.9, 19.2], [0.96, 0.79, 19.26], [-1.66, 6.97, 19.36], [4.2, 2.83, 19.36], [0.43, 7.38, 19.46], [4.9, 7.04, 19.52], [5.43, 1.02, 19.52], [1.27, 5.32, 19.6], [5.17, 4.03, 20.83], [7.83, 2.04, 20.9], [1.27, 2.21, 20.91], [2.5, 6.37, 21.09], [4.4, 0.0, 21.16], [-1.47, 4.14, 21.16], [3.36, 1.92, 21.22], [4.59, 6.08, 21.4], [-1.97, 6.25, 21.41], [0.69, 4.26, 21.48], [4.6, 2.97, 22.68], [0.42, 7.27, 22.8], [0.96, 1.22, 22.78], [5.43, 0.9, 22.87], [7.51, 1.3, 22.89], [1.68, 5.46, 22.92], [4.91, 7.48, 23.09], [6.71, 3.4, 23.11], [3.79, 4.9, 23.13], [-1.67, 7.38, 23.17], [0.85, 4.11, 24.39], [3.59, 2.25, 24.42], [4.18, 0.12, 24.5], [6.57, 5.88, 24.71], [1.44, 2.04, 24.72], [4.4, 6.2, 24.79], [2.24, 6.58, 24.81], [-1.25, 4.02, 24.99], [8.09, 1.84, 24.93], [2.08, 0.0, 25.09], [1.71, 4.97, 26.21], [5.05, 7.51, 26.43], [4.91, 0.78, 26.46], [3.78, 4.87, 26.33], [4.19, 2.83, 26.38], [-1.62, 6.97, 26.49], [6.31, 3.25, 26.56], [1.9, 2.78, 26.7], [-0.29, 5.29, 26.67], [7.01, 1.1, 26.52], [6.87, 2.84, 38.28], [-0.13, 1.92, 37.82], [-0.62, 3.3, 36.77], [1.17, 2.38, 36.14], [-0.62, 3.3, 34.62], [1.17, 2.38, 34.03], [0.68, 3.77, 33.02], [-0.1, 1.92, 32.42], [6.9, 2.83, 30.91], [0.01, 1.97, 30.27], [-0.55, 3.3, 29.24], [1.24, 2.38, 28.55], [7.85, 0.08, 38.28], [-2.08, 7.45, 37.82], [0.36, 0.54, 36.77], [-0.78, 7.91, 36.14], [0.36, 0.54, 34.62], [-0.78, 7.91, 34.03], [1.67, 1.0, 33.02], [-2.09, 7.45, 32.43], [7.84, 0.09, 30.91], [-2.17, 7.41, 30.26], [0.41, 0.59, 29.26], [-0.82, 7.84, 28.81], [5.89, 5.61, 38.28], [-1.11, 4.68, 37.82], [-1.59, 6.06, 36.77], [0.2, 5.14, 36.14], [-1.59, 6.06, 34.62], [0.2, 5.14, 34.03], [-0.3, 6.52, 33.01], [-1.11, 4.68, 32.43], [5.89, 5.62, 30.96], [-1.21, 4.67, 30.16], [-1.86, 5.98, 29.17], [0.14, 5.24, 28.68], [4.27, 1.92, 38.28], [6.06, 1.0, 37.82], [5.57, 2.38, 36.77], [7.36, 1.46, 36.14], [5.57, 2.38, 34.62], [7.36, 1.46, 34.03], [6.88, 2.83, 33.02], [6.04, 1.0, 32.43], [4.23, 1.93, 30.92], [5.96, 0.95, 30.29], [5.51, 2.34, 29.33], [7.37, 1.46, 28.92], [2.31, 7.45, 38.28], [4.1, 6.52, 37.82], [3.62, 7.91, 36.77], [5.41, 6.98, 36.14], [3.61, 7.91, 34.62], [5.41, 6.98, 34.03], [7.84, 0.09, 33.02], [4.11, 6.54, 32.44], [2.33, 7.4, 30.9], [4.17, 6.53, 30.21], [3.54, 7.89, 29.26], [5.34, 7.2, 28.57], [3.29, 4.68, 38.28], [5.08, 3.76, 37.82], [4.59, 5.14, 36.77], [6.38, 4.22, 36.14], [4.59, 5.14, 34.62], [6.38, 4.22, 34.03], [5.89, 5.6, 33.04], [5.09, 3.75, 32.43], [3.31, 4.71, 30.92], [5.17, 3.81, 30.28], [4.84, 5.22, 29.2], [6.43, 3.93, 28.53], [1.66, 1.0, 38.28], [3.45, 0.08, 37.82], [2.96, 1.46, 36.77], [4.75, 0.54, 36.14], [2.96, 1.46, 34.62], [4.76, 0.54, 34.03], [4.25, 1.92, 33.02], [3.46, 0.05, 32.43], [1.7, 0.95, 30.9], [3.51, 0.08, 30.24], [2.96, 1.46, 29.26], [4.69, 0.55, 28.57], [-0.29, 6.53, 38.28], [1.5, 5.6, 37.82], [1.01, 6.99, 36.77], [2.8, 6.06, 36.14], [1.01, 6.98, 34.62], [2.8, 6.06, 34.03], [2.31, 7.44, 33.02], [1.49, 5.61, 32.43], [-0.32, 6.5, 30.87], [1.47, 5.61, 30.26], [1.07, 7.0, 29.21], [2.84, 5.95, 28.76], [0.69, 3.76, 38.28], [2.48, 2.84, 37.82], [1.99, 4.22, 36.77], [3.78, 3.3, 36.14], [1.99, 4.22, 34.62], [3.78, 3.3, 34.03], [3.29, 4.68, 33.01], [2.45, 2.85, 32.42], [0.64, 3.82, 30.89], [2.4, 2.83, 30.28], [1.92, 4.22, 29.29], [3.78, 3.38, 28.9]], "relaxed_positions_A": [[5.24, 4.04, 6.52], [7.97, 2.08, 6.57], [1.26, 2.32, 6.81], [2.67, 6.65, 6.75], [1.46, 8.29, 6.93], [-1.46, 4.17, 6.94], [3.27, 1.74, 6.75], [4.65, 6.02, 7.11], [-2.01, 6.25, 7.05], [0.71, 4.32, 7.03], [4.57, 2.97, 8.26], [0.42, 7.23, 8.44], [0.98, 1.2, 8.54], [5.42, 0.96, 8.5], [7.53, 1.32, 8.59], [1.67, 5.47, 8.52], [4.9, 7.5, 8.74], [6.7, 3.36, 8.82], [3.73, 4.88, 8.75], [-1.68, 7.34, 8.84], [0.86, 4.14, 10.04], [3.62, 2.29, 10.1], [4.19, 0.14, 10.17], [6.53, 5.86, 10.34], [1.47, 2.06, 10.44], [4.38, 6.21, 10.4], [2.23, 6.55, 10.44], [-1.25, 4.0, 10.65], [8.11, 1.84, 10.67], [-0.83, 8.26, 10.72], [1.66, 5.04, 11.94], [5.01, 7.53, 12.02], [5.01, 0.75, 12.02], [3.89, 4.94, 12.08], [4.2, 2.83, 12.18], [-1.66, 6.97, 12.18], [6.29, 3.24, 12.28], [1.97, 2.9, 12.34], [-0.43, 5.16, 12.35], [7.13, 1.17, 12.42], [-0.69, 8.17, 13.65], [1.97, 6.18, 13.72], [4.2, 6.35, 13.74], [-0.43, 2.22, 13.91], [-1.47, 4.14, 13.98], [4.4, 0.0, 13.98], [6.29, 6.06, 14.04], [1.66, 1.93, 14.22], [3.89, 2.11, 14.24], [6.55, 0.11, 14.3], [-1.27, 7.11, 15.53], [6.29, 3.13, 15.61], [3.89, 5.39, 15.61], [-0.43, 5.05, 15.67], [1.66, 5.46, 15.77], [7.52, 1.31, 15.77], [1.97, 3.35, 15.87], [0.85, 7.53, 15.93], [0.85, 0.76, 15.94], [4.2, 3.25, 16.01], [3.78, 8.29, 17.24], [-2.24, 6.44, 17.31], [7.13, 4.28, 17.33], [3.62, 1.74, 17.5], [4.4, 6.22, 17.57], [1.47, 2.07, 17.57], [-0.69, 2.41, 17.63], [1.66, 8.15, 17.81], [2.24, 5.99, 17.83], [5.01, 4.15, 17.89], [7.52, 0.9, 19.12], [2.08, 3.39, 19.2], [-0.85, 4.9, 19.2], [0.96, 0.79, 19.26], [-1.66, 6.97, 19.36], [4.2, 2.83, 19.36], [0.43, 7.38, 19.46], [4.9, 7.04, 19.52], [5.43, 1.02, 19.52], [1.27, 5.32, 19.6], [5.17, 4.03, 20.83], [7.83, 2.04, 20.9], [1.27, 2.21, 20.91], [2.5, 6.37, 21.09], [4.4, 0.0, 21.16], [-1.47, 4.14, 21.16], [3.36, 1.92, 21.22], [4.59, 6.08, 21.4], [-1.97, 6.25, 21.41], [0.69, 4.26, 21.48], [4.6, 2.97, 22.69], [0.43, 7.27, 22.78], [0.96, 1.22, 22.78], [5.43, 0.9, 22.85], [7.52, 1.3, 22.91], [1.68, 5.46, 22.94], [4.91, 7.48, 23.07], [6.72, 3.4, 23.11], [3.79, 4.9, 23.1], [-1.66, 7.38, 23.18], [0.85, 4.12, 24.39], [3.59, 2.24, 24.42], [4.19, 0.11, 24.5], [6.59, 5.88, 24.7], [1.44, 2.04, 24.73], [4.41, 6.2, 24.78], [2.25, 6.57, 24.79], [-1.25, 4.01, 25.02], [8.08, 1.83, 24.93], [2.09, -0.0, 25.08], [1.73, 4.96, 26.21], [5.06, 7.49, 26.42], [4.93, 0.77, 26.44], [3.8, 4.83, 26.25], [4.18, 2.8, 26.4], [-1.62, 6.97, 26.49], [6.32, 3.27, 26.6], [1.88, 2.77, 26.72], [-0.27, 5.3, 26.69], [7.03, 1.09, 26.55], [6.85, 2.85, 38.33], [-0.15, 1.92, 37.87], [-0.64, 3.31, 36.82], [1.15, 2.38, 36.19], [-0.64, 3.3, 34.68], [1.15, 2.38, 34.08], [0.66, 3.77, 33.06], [-0.13, 1.92, 32.45], [6.87, 2.85, 30.94], [-0.04, 1.96, 30.31], [-0.59, 3.3, 29.25], [1.13, 2.36, 28.56], [7.83, 0.08, 38.33], [-2.1, 7.45, 37.87], [0.34, 0.54, 36.82], [-0.8, 7.91, 36.19], [0.34, 0.54, 34.68], [-0.8, 7.91, 34.08], [1.65, 1.0, 33.06], [-2.1, 7.46, 32.45], [7.83, 0.08, 30.95], [-2.15, 7.43, 30.3], [0.37, 0.57, 29.28], [-0.83, 7.88, 28.83], [5.88, 5.61, 38.33], [-1.12, 4.69, 37.87], [-1.61, 6.07, 36.82], [0.18, 5.15, 36.19], [-1.61, 6.07, 34.68], [0.18, 5.15, 34.08], [-0.32, 6.52, 33.04], [-1.13, 4.69, 32.45], [5.88, 5.61, 30.96], [-1.19, 4.67, 30.18], [-1.74, 6.03, 29.22], [0.18, 5.21, 28.68], [4.25, 1.93, 38.33], [6.04, 1.0, 37.87], [5.55, 2.38, 36.82], [7.34, 1.46, 36.19], [5.55, 2.38, 34.68], [7.34, 1.46, 34.08], [6.86, 2.84, 33.05], [6.03, 1.0, 32.46], [4.22, 1.92, 30.97], [5.94, 0.96, 30.33], [5.49, 2.33, 29.34], [7.35, 1.45, 28.96], [2.29, 7.45, 38.33], [4.08, 6.53, 37.87], [3.6, 7.91, 36.82], [5.39, 6.99, 36.19], [3.6, 7.91, 34.68], [5.39, 6.99, 34.08], [7.83, 0.09, 33.05], [4.09, 6.54, 32.47], [2.3, 7.42, 30.95], [4.13, 6.53, 30.26], [3.54, 7.89, 29.28], [5.36, 7.1, 28.64], [3.27, 4.69, 38.33], [5.06, 3.77, 37.87], [4.57, 5.15, 36.82], [6.36, 4.23, 36.19], [4.57, 5.15, 34.68], [6.36, 4.23, 34.08], [5.88, 5.61, 33.07], [5.07, 3.76, 32.46], [3.28, 4.7, 30.96], [5.13, 3.79, 30.34], [4.71, 5.18, 29.24], [6.34, 3.98, 28.58], [1.64, 1.0, 38.33], [3.43, 0.08, 37.87], [2.94, 1.46, 36.82], [4.74, 0.54, 36.19], [2.94, 1.46, 34.68], [4.74, 0.54, 34.08], [4.24, 1.92, 33.06], [3.44, 0.06, 32.46], [1.68, 0.98, 30.93], [3.49, 0.09, 30.27], [2.95, 1.47, 29.26], [4.68, 0.52, 28.6], [-0.31, 6.53, 38.33], [1.48, 5.61, 37.87], [0.99, 6.99, 36.82], [2.78, 6.07, 36.19], [0.99, 6.99, 34.68], [2.78, 6.07, 34.08], [2.29, 7.44, 33.06], [1.47, 5.61, 32.46], [-0.33, 6.52, 30.9], [1.45, 5.61, 30.31], [1.03, 7.0, 29.25], [2.79, 5.98, 28.8], [0.67, 3.77, 38.33], [2.46, 2.85, 37.87], [1.97, 4.23, 36.82], [3.76, 3.3, 36.19], [1.97, 4.23, 34.68], [3.76, 3.3, 34.08], [3.27, 4.69, 33.05], [2.44, 2.85, 32.45], [0.64, 3.8, 30.92], [2.39, 2.82, 30.27], [1.92, 4.21, 29.29], [3.79, 3.38, 28.92]], "largest_force_eV_per_A": 0.031}, "notes_on_the_results": {"warnings": ["The Fermi level has reached r²SCAN's own conduction band, whose carriers hold it back, so the barriers are less sure. The edges are read just behind the relaxed atoms."]}, "run_times": ["structure search with the learned potential PET-MAD and D3 (228 atoms): 889 s on 16 vCPUs (AMD EPYC).", "r²SCAN+rVV10 potentials and edges of a bulk crystal in our DFT code (40 atoms): 42 s on 16 vCPUs (Intel Xeon).", "HSE06 band edges of a bulk crystal in our DFT code (40 atoms): 15 s on 60 vCPUs (AMD EPYC).", "r²SCAN+rVV10 relaxation of a slab in our DFT code, 5 runs (108 to 228 atoms): 35 to 687 s each on 16 vCPUs (AMD EPYC).", "r²SCAN+rVV10 single point of a slab in our DFT code, 2 runs (228 atoms): 240 to 250 s each on 60 vCPUs (AMD EPYC).", "r²SCAN+rVV10 single point of a slab in our DFT code, 3 runs (108 to 120 atoms): 58 to 584 s each on 16 vCPUs (AMD EPYC, Intel Xeon)."]}